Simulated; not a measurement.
{"reaction": "Ru(tmm)(CO)2 + SiH4 → RuH(SiH3)(tmm)(CO)2", "what": "Oxidative addition in the gas: the metal inserts into the Si–H bond of SiH4.", "abbreviations": {"tmm": "trimethylenemethane, C4H6"}, "about": "One reaction of two uncharged molecules in the gas. The first is a precursor for atomic layer or chemical vapour deposition, a fragment of one or the product of its earlier exchanges, and the other a co-reactant, etchant, by-product or radical that it may meet. Such reactions run where doses overlap, and are only analogues of those on a surface. The reaction was listed by rule, so the same pair may react faster in another way, and its molecules may never have been made. Each is taken as a monomer, though some, such as BH3 and many of Al's, dimerise. Formulas show which atoms are joined, and no multiple bonds.", "method": {"program": "PySCF 2.15.1, in Gaussian basis sets with density fitting. Elements beyond Kr have scalar-relativistic core potentials, and lighter ones no relativity.", "search": "The learned potential OrbMol-v2 searched each molecule's shapes, conformers and spins. It sought the path from random guesses with the bonds half made, and by drawing the free molecules together, and followed each saddle down on both sides. Isomers of one complex are taken to interconvert freely.", "structures": "The lowest few forms of each molecule and the lowest path's saddles were relaxed in ωB97X-D3(BJ), in def2-TZVP with def2-SVP on C and H. So were that path's intermediates, and the reactants' complex and the deepest one where the potential binds them by over 34 kJ/mol, in one whole spin. That functional also gave the harmonic vibrations (by finite differences), the dipoles, the Mayer bond orders and the Hirshfeld charges, whose free atoms are spherical, spin-restricted Hartree–Fock ones.", "energies": "Single points on those structures in def2-TZVPD, with no counterpoise correction. ωB97M-V is the main method, and each molecule has the spin that is lowest in it. Open shells are unrestricted, and so is a singlet saddle, pair's complex or molecule with a partly filled d shell, where ωB97X-D3(BJ) finds that lower. Those states were tested for stability only in that functional, from which the others start. The d⁰ molecules of Cr, Ru and Os were tested too, unless a doubt says otherwise, but are taken as open shells only where all four functionals prefer that by 8 kJ/mol or more, since exact exchange favours it. Other singlet molecules are restricted and untested. r²SCAN has no exact exchange, and usually puts barriers too low. Spin–orbit coupling is left out, but for the levels of free O, OH and halogen atoms, which are from separate first-order PBE0 runs in our DFT code.", "CCSD(T)": "On restricted Hartree–Fock orbitals with a frozen core, in def2-TZVPP, plus MP2's change on going to def2-QZVPP. It isn't extrapolated to a complete basis. Transition metals' outer s and p shells, and the d shells of Ga to Br and In to I, are correlated in these valence bases with no counterpoise correction, which overbinds their saddles and complexes (by up to 26 kJ/mol, or 39%, in a few tests in MP2).", "thermal_terms": "Ideal gases at 1 bar, of rigid rotors with unscaled harmonic vibrations, each in one conformer. The entropy of modes under about 100 cm⁻¹ is damped by Grimme's formula. All the methods share these terms.", "rates": "Transition-state theory from the free reactants over each saddle, with Eckart's tunnelling. That is in series with their meeting, as hard spheres 5 Å across, and with the products' parting, by detailed balance with such a meeting (or for a single product, with its falling apart at kT/h). They're forward rates, in the limit of high pressure, with any complex in a steady state. An error of 10 kJ/mol changes one eightfold at 300 °C. The shared entropies' error can be tenfold too, and isn't in the spread."}, "known_errors": ["Against measurements on small molecules, ωB97M-V missed three of our five marks. Its reaction enthalpies are off by 7 kJ/mol on average (8%) in 27 cases with no transition metal, which passed, and by 20 (24%) in 14 with one, which missed. Its 16 rates of abstraction are off threefold on average, which passed. Its 12 other rates are off twentyfold, and their changes between like cases by 106%, which missed. The worst are its only two of transition metals: Ti(NMe2)4 with NH3 is ten million times too slow, for no known reason, and Fe(CO)4 with H2, which changes spin, 20,000 times too fast. Its 20 activation energies are off by 7 kJ/mol (42%), which missed. In that order CCSD(T), which lacks that Ti case, is off by 6%, 16%, elevenfold, eightfold and 21%. Four more cases have no calculated rate. Nearly all the rates are of silanes and germanes, and none is of Mo, W, Ru, Rh or Ir, nor of an exchange between centres, a silylation, an addition to an oxo or a transfer of O.", "In 47 random cases with a rate, most of them small, a separate search from other random starts gave one over ten times higher in 1 (2%), by 300,000 times, and over ten times lower in 2.", "DFT refines only the potential's lowest saddle for a stage, unless that fails. "], "molecules": {"Ru(tmm)(CO)2": {"spin": "singlet", "charges_e": ["Ru +0.34"], "dipole_D": 1.52, "symmetry_number": 1}, "SiH4": {"spin": "singlet", "reacting_bonds": ["Si–H 1.48 Å, order 0.96"], "charges_e": ["Si +0.29"], "dipole_D": 0.0, "symmetry_number": 12}, "RuH(SiH3)(tmm)(CO)2": {"search": "This form is from a further search, which started from a minimum that was met in seeking a path to it. It's 12 kJ/mol under the first search's in ωB97M-V, from which the path was sought.", "spin": "singlet", "reacting_bonds": ["Ru–Si 2.45 Å, order 0.62", "Ru–H 1.65 Å, order 0.48"], "charges_e": ["Ru +0.28"], "dipole_D": 1.73, "symmetry_number": 1}}, "the_parted_bond_in_the_product": "Si–H 1.75 Å, order 0.43", "reaction_enthalpy_at_298_K_kJ_mol": {"ωB97M-V": -112.2, "PW6B95-D3(BJ)": -101.9, "PBE0-D3(BJ)": -116.2, "r²SCAN-D4": -110.8, "CCSD(T)": -117.6, "range": "15.7 kJ/mol, 14% of their mean size", "signs": "agree"}, "of_which_zero_point_kJ_mol": 10.3, "reaction_entropy_at_298_K_J_mol_K": -146.1, "ωB97M-V_reaction_free_energy_at_1_bar_kJ_mol": {"100 °C": -57.4, "200 °C": -42.4, "300 °C": -27.7, "400 °C": -13.0}, "paths": [{"whole_spin": "singlet", "tries": 72, "path": "The lowest found. A lower one may exist.", "stages": [{"no_barrier": "On the potential the free reactants can fall together into the product with no barrier. ωB97X-D3(BJ) single points at 24 places on that approach, from +3 to -137 kJ/mol over those molecules in their lowest spins, show none over 4 kJ/mol, though one between two of them wouldn't show, and that functional and basis tend to bind more than ωB97M-V does."}]}], "rates": {"no_saddle": "The methods enter only by the reaction's free energy, so their agreement says nothing of the rate's error.", "°C": [100, 200, 300, 400], "log10_rate_constant_cm3_per_molecule_and_s": {"hard spheres": [-9.4, -9.3, -9.3, -9.3]}, "ωB97M-V_log10_chance_per_collision": [0.0, 0.0, 0.0, 0.0], "ωB97M-V_limited_at_300_°C_by": "the reactants' meeting, so this is only a ceiling, and the need to line up can make the real rate far lower"}, "doubts": ["A single product has to lose its energy in collisions, so at a reactor's low pressure the rate can be far lower, or the product may fall apart in another way.", "Some of these results are doubtful; see the notes after them."], "notes_on_the_results": {"doubts": ["In ωB97X-D3(BJ) RuH(SiH3)(tmm)(CO)2 has a singlet form at least 49 kJ/mol lower, in which a new C–H bond has formed, so it may not last.", "In the product the parted bond is only 0.27 Å longer than it was, so some of it remains, as a bridge or as in a σ complex."]}, "run_times": ["search over shapes, conformers and spins, with the learned potential OrbMol-v2, 3 runs (5 to 20 atoms): 13 to 130 s each on 4 vCPUs (AMD EPYC, Intel Xeon).", "ωB97X-D3(BJ) relaxations and vibrations, and single points in four functionals, in PySCF, 2 runs (15 to 20 atoms): 1,134 to 2,044 s each on 8 vCPUs (AMD EPYC).", "ωB97X-D3(BJ) relaxations and vibrations, and single points in four functionals, in PySCF (5 atoms): 24 s on 4 vCPUs (AMD EPYC).", "search for a reaction's path, with the learned potential OrbMol-v2 (20 atoms): 424 s on 16 vCPUs (Intel Xeon).", "ωB97X-D3(BJ) single points along a path, in PySCF (20 atoms): 968 s on 8 vCPUs (Intel Xeon).", "CCSD(T) in a triple-zeta basis, and MP2 in that and a quadruple-zeta one, in PySCF, 2 runs (15 to 20 atoms): 3,468 to 11,602 s each on 32 vCPUs (AMD EPYC).", "CCSD(T) in a triple-zeta basis, and MP2 in that and a quadruple-zeta one, in PySCF (5 atoms): 38 s on 4 vCPUs (AMD EPYC).", "ωB97X-D3(BJ) relaxations and vibrations, and single points in four functionals, in PySCF (20 atoms): 2,275 s on 16 vCPUs (AMD EPYC)."]}